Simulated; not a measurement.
{"formula": "K2BiSi3O9", "space_group": "R3", "property": "orbital make-up of the electronic states", "method": {"name": "r²SCAN, with Löwdin's projections of the states", "program": "our DFT code", "known_error": "In our tests on 61 crystals, our DFT code and VASP agreed within 0.05 eV on a centre and 1 point on a share nine times in ten, but another choice of orbitals often changes a share by 10 to 60% of itself, and typically moves a centre by 0.1 eV, or by 0.3 for an early metal's d and 0.7 for a metal's p."}, "notes": ["Our DFT code projects the states on free atoms' orbitals, made orthogonal by Löwdin's method, and our own script averages over energy, so counts and shares are approximate.", "A shell's centre is the mean energy of the middle 80% of its filled states, over all its element's atoms, and its marks are the means around their 10% and 90% points. Its count includes its share of the bonds, so a formally empty shell has one too.", "What a shell has below the lowest energy that is counted, as in the 2s bands of N, O and F, is left out, so its count can be short.", "Energies are from the valence-band top, and states are counted down to −12 eV, or −17 for K 3p and Bi 6s. A shell may have gaps between its marks, so its centre is a mean and needn't be a level. Weight in a distant band can pull a mark far out, and the centre too.", "The shares of the highest filled and the lowest empty state are means over any states that are degenerate with them. Those within 0.3 eV can differ, since a flatter band nearby can outweigh that state.", "The rest of the states lies in shells that aren't named, such as most elements' outer s, or in no orbital, as between the atoms. Most metals' empty p shells aren't projected on, so their neighbours' counts and shares take in part of that weight.", "These states are calculated without spin–orbit coupling, which would split Bi 6p.", "The remaining notes are on the crystal's structure and ground state.", "The gap in r²SCAN is typically 20 to 30% too narrow, by our tests."], "values": {"filled_shells": {"K 3p": {"electrons_per_atom": 6.0, "centre_eV": -12.36, "lower_mark_eV": -12.7, "upper_mark_eV": -12.2}, "Bi 6s": {"electrons_per_atom": 1.4, "centre_eV": -8.75, "lower_mark_eV": -10.9, "upper_mark_eV": -0.5}, "Bi 6p": {"electrons_per_atom": 1.2, "centre_eV": -5.11, "lower_mark_eV": -6.9, "upper_mark_eV": -2.7}, "Si 3p": {"electrons_per_atom": 0.9, "centre_eV": -5.3, "lower_mark_eV": -7.9, "upper_mark_eV": -2.7}, "O 2p": {"electrons_per_atom": 5.1, "centre_eV": -3.56, "lower_mark_eV": -7.1, "upper_mark_eV": -1.7}}, "shares_within_0.3_eV_of_the_valence_band_top_percent": {"O 2p": 71, "Bi 6s": 20, "Si 3p": 2, "the rest": 6}, "shares_within_0.3_eV_of_the_conduction_band_bottom_percent": {"O 2p": 54, "Bi 6s": 33, "Si 3p": 3, "the rest": 10}, "shares_of_the_highest_filled_state_percent": {"O 2p": 72, "Bi 6s": 21, "Si 3p": 2, "the rest": 5}, "shares_of_the_lowest_empty_state_percent": {"O 2p": 53, "Bi 6s": 32, "Si 3p": 3, "the rest": 12}}, "structure": {"cell": {"a": 10.536, "c": 14.801}, "sites": [["K", "3a", 0, 0, 0], ["K", "9b", 0.0159, 0.2234, 0.5121], ["Bi", "3a", 0, 0, 0.2611], ["Bi", "3a", 0, 0, 0.7295], ["Si", "9b", 0.0107, 0.6208, 0.0099], ["Si", "9b", 0.0105, 0.5419, 0.5132], ["O", "9b", 0.0078, 0.6675, 0.4484], ["O", "9b", 0.0421, 0.6057, 0.617], ["O", "9b", 0.0375, 0.1987, 0.8193], ["O", "9b", 0.0776, 0.8925, 0.3457], ["O", "9b", 0.1813, 0.0607, 0.1753], ["O", "9b", 0.1766, 0.7057, 0.3029]], "relaxed_in": "r²SCAN", "starting_structure": "a guess, made by putting other elements into another crystal's structure, and relaxing or resizing it with learned potentials"}, "ground_state": {"method": "r²SCAN", "program": "our DFT code", "energy_above_hull_meV_per_atom": 0, "magnetic_order": "none"}, "notes_on_the_results": {"notes": ["The highest energy at which K 3p holds most of the states is −12.16 eV, and the next band begins 1.20 eV above that."]}, "run_times": {"this_property": ["Our DFT code, r²SCAN single point with density of states (30 atoms, 4×4×4 k-mesh, 7×7×7 k-mesh for the density of states): 2.9 min on 16 vCPUs (Intel Xeon)."]}}